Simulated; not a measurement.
{"property": "how strain changes a point defect's energies", "host": "fluorite-type CaF2", "formula": "CaF2", "defect": "La on a site of Ca paired with a vacancy of Ca", "symbol": "La_Ca–v_Ca", "method": "Plane-wave PAW DFT, in a supercell of 120 sites with one k-point away from Γ, Gaussian smearing of 0.01 eV and no symmetry, at 0 K and without vibrations, dispersion or spin–orbit coupling. Each charge starts from its own lowest site, structure and spin, which a search of many sites, rebonded shapes and random moves had found in r²SCAN and HSE06, without strain and with an older build. HSE06 relaxed the atoms to 0.005 eV/Å without strain, and to 0.01 at each strain of the series. DD-r²SCAN, r²SCAN and HSEsol each moved the atoms again, without strain. Each method has its own lattice and elastic constants, and its cutoff's middle is 510 eV in HSE06, 570 eV in DD-r²SCAN, 570 eV in r²SCAN and 570 eV in HSEsol. DD-r²SCAN is a dielectric-dependent global hybrid on r²SCAN, whose 45.6% of exact exchange is the inverse of r²SCAN's optical permittivity. G₀W₀ gives only the slope of the host's gap, on r²SCAN's orbitals and lattice and among 4×4×4 k-points. Each relaxed cell was searched for lower electronic states, with an open shell's net spin held. A strained one starts from the unstrained structure and magnetic order, so another form may come lower under strain. Dipoles come from the stress less the perfect supercell's, averaged over the defect's own symmetry. Charged formation energies have Kumagai and Oba's correction, with r²SCAN's static permittivity and its slope in the strain. Their dipoles take the band edge's own slope, in place of the program's estimated offset.", "known_error": "Against measurements, and as a share of their mean size, HSE06 missed the volumes of 12 dopants in Si, Ge, GaAs and diamond by 20% on average, the pressure shifts of 16 levels in Si, Ge, GaAs and InP by 19%, and the traceless dipoles of 6 defects in Si and diamond by 26%, with every clear sign right. Most of those levels' shifts are largely the band's own. No other host was checked, and so no oxide or nitride.", "definitions": "Strain and stress are positive in tension. The conventional cell's a lies along x and its b in the plane of x and y, and tensors are listed as xx, yy, zz, yz, xz and xy. The elastic dipole is minus the formation energy's slope in the strain, with the atoms' chemical potentials fixed. The relaxation volume is that energy's slope in the pressure, where 1 Å³ is 6.24 meV/GPa. It's the crystal's change of volume at a fixed number of sites. An atom's listed neighbours are only its nearest, and may leave out bonds that are over about a tenth longer. So these volumes and the series leave out the new site that a vacancy's atom may take elsewhere, which its formation volume and enthalpy would include. A charged defect's values depend on where its electrons go, and have the Fermi level tied to the valence band's top unless they name the conduction band. Where a strain splits either edge, dipoles and slopes take its mean, while the series takes the highest valence state and the lowest conduction one. Under biaxial strain the crystal is a film on the named plane with a free face, and under uniaxial stress a bar along the named direction with free sides, both by linear elasticity. Slopes are for the printed orientation under each equivalent plane or direction. The series takes at each sign the one that lowers the energy most, as if the defect could turn. Each charge is oriented and turned by itself, so the difference of two charges' printed slopes needn't be a level's.", "notes": ["By the search it can also take the charge +1 and +2, at which it wasn't strained.", "All the methods share a supercell and k-point that needn't have the host's symmetry. Where an unpaired electron has nearly equal orbitals to choose from, that can pick one or turn the dipole.", "DD-r²SCAN has no value for the charge 0, since an atom moved 0.51 Å from HSE06's structure."], "host_crystal": {"space_group": "Fm-3m", "a_b_c_Å": {"HSE06": [5.468, 5.468, 5.468], "DD-r²SCAN": [5.404, 5.404, 5.404], "r²SCAN": [5.438, 5.438, 5.438], "HSEsol": [5.399, 5.399, 5.399]}, "volume_per_atom_Å3": {"HSE06": 13.62, "DD-r²SCAN": 13.15, "r²SCAN": 13.4, "HSEsol": 13.12}, "bulk_modulus_GPa": {"HSE06": 83, "DD-r²SCAN": 95, "r²SCAN": 89, "HSEsol": 91}, "elastic_constants_in_HSE06_GPa": {"C11": 165, "C12": 43, "C44": 32}, "band_gap_eV": {"HSE06": 9.34, "DD-r²SCAN": 12.89, "r²SCAN": 8.03, "HSEsol": 9.43}, "gap_under_pressure_meV_per_GPa": {"HSE06": 76.0, "DD-r²SCAN": 70.9, "r²SCAN": 67.1, "HSEsol": 69.1, "G₀W₀": 65.9}, "dipole_to_add_per_unit_charge_for_the_conduction_band_in_HSE06_eV": [6.3, 6.3, 6.3, 0.0, 0.0, 0.0]}, "states": [{"charge": 0, "net_spin_μB": 1, "structure_in_HSE06": {"point_group_within_0.04_Å": "1", "in_words": "One La has 8 F at 2.31 to 2.46 Å, and lies on a site of Ca, which in the perfect crystal has 8 neighbours at a mean 2.37 Å. A site of Ca, which in the perfect crystal has 8 neighbours at a mean 2.37 Å, is empty, with 2 F at 2.09 to 2.14 Å and 6 F at 2.59 to 2.65 Å from its middle. The host's other largest moves are F by 0.43 Å and F by 0.36 Å. The largest moments, in μB, are 0.50 on F and 0.48 on F.", "nearest_atoms_Å": ["La -1.34 0.01 1.34", "F 2.66 0.94 -2.66", "F 2.67 -1.02 -2.67", "F -0.13 1.55 0.12", "F -0.13 -1.55 0.13", "F -0.02 1.38 2.83", "F -2.83 -1.36 0.02", "F -2.83 1.37 0.02", "F -0.02 -1.36 2.83", "F -2.77 1.36 2.78", "F -2.77 -1.39 2.77", "F -0.20 1.52 -2.85", "F -0.20 -1.55 -2.85", "F 2.86 1.53 0.20", "F 2.87 -1.53 0.20"]}, "Bader_charges_and_volumes_in_HSE06": "La +2.40 e and 17.3 Å³; the perfect host's Ca +1.71 e and 11.4 Å³; the perfect host's F -0.86 e and 14.6 Å³", "elastic_dipole_eV": {"HSE06": [9.5, 6.2, 9.4, 0.1, 0.7, 0.0], "r²SCAN": [9.5, 5.9, 9.5, 0.0, 0.9, 0.0], "HSEsol": [9.8, 6.4, 9.7, 0.0, 0.8, 0.0]}, "relaxation_volume_Å3": {"HSE06": 16.1, "r²SCAN": 14.9, "HSEsol": 15.2}, "slopes_of_the_formation_energy": {"meV_per_%_of_biaxial_strain": {"(0 0 1)": {"HSE06": -108, "r²SCAN": -101, "HSEsol": -107}, "(0 1 0)": {"HSE06": -157, "r²SCAN": -157, "HSEsol": -159}, "(1 0 0)": {"HSE06": -107, "r²SCAN": -101, "HSEsol": -106}}, "meV_per_%_of_strain_under_uniaxial_stress": {"[1 1 0], [1 -1 0], [0 1 -1]": {"HSE06": -28, "r²SCAN": -27, "HSEsol": -29}, "[1 0 -1]": {"HSE06": -30, "r²SCAN": -29, "HSEsol": -31}, "[0 1 1]": {"HSE06": -29, "r²SCAN": -27, "HSEsol": -29}, "[1 0 1]": {"HSE06": -51, "r²SCAN": -54, "HSEsol": -54}}}}, {"charge": -1, "net_spin_μB": 0, "structure_in_HSE06": {"point_group_within_0.1_Å": "mm2", "in_words": "One La has 8 F at 2.31 to 2.44 Å, and lies on a site of Ca, which in the perfect crystal has 8 neighbours at a mean 2.37 Å. A site of Ca, which in the perfect crystal has 8 neighbours at a mean 2.37 Å, is empty, with 8 F at 2.59 to 2.64 Å from its middle.", "nearest_atoms_Å": ["La -1.34 0.00 1.34", "F -0.13 -1.55 0.13", "F -0.14 1.56 0.14", "F -0.01 1.36 2.83", "F -2.83 -1.36 0.01", "F -2.82 1.37 0.01", "F -0.01 -1.37 2.83", "F -2.76 1.37 2.77", "F -2.76 -1.38 2.76", "F -0.19 -1.52 -2.83", "F -0.19 1.52 -2.83", "F 2.86 -1.52 -2.85", "F 2.85 1.50 -2.86", "F 2.84 1.52 0.19", "F 2.85 -1.53 0.19"]}, "Bader_charges_and_volumes_in_HSE06": "La +2.40 e and 17.3 Å³", "elastic_dipole_eV": {"HSE06": [10.6, 12.1, 10.6, 0.0, 0.4, 0.0], "DD-r²SCAN": [11.8, 13.7, 11.8, 0.0, 0.6, 0.0], "r²SCAN": [10.7, 12.4, 10.7, 0.0, 0.6, 0.0], "HSEsol": [11.1, 12.7, 11.1, 0.0, 0.5, 0.0]}, "relaxation_volume_Å3": {"HSE06": 21.4, "DD-r²SCAN": 21.1, "r²SCAN": 20.2, "HSEsol": 20.5}, "relaxation_volume_with_the_Fermi_level_at_the_conduction_band_Å3": {"HSE06": 9.2, "DD-r²SCAN": 9.7, "r²SCAN": 9.5, "HSEsol": 9.4}, "slopes_of_the_formation_energy": {"meV_per_%_of_biaxial_strain": {"(0 0 1), (1 0 0)": {"HSE06": -172, "DD-r²SCAN": -189, "r²SCAN": -171, "HSEsol": -176}, "(0 1 0)": {"HSE06": -149, "DD-r²SCAN": -158, "r²SCAN": -145, "HSEsol": -150}}, "meV_per_%_of_strain_under_uniaxial_stress": {"[1 1 0], [1 -1 0], [0 1 1], [1 0 1], [0 1 -1]": {"HSE06": -45, "DD-r²SCAN": -53, "r²SCAN": -46, "HSEsol": -47}, "[1 0 -1]": {"HSE06": -32, "DD-r²SCAN": -35, "r²SCAN": -30, "HSEsol": -33}}}}], "levels": [{"transition": "(0/-1)", "above_the_valence_band_eV": {"HSE06": 1.44, "r²SCAN": 0.51, "HSEsol": 1.46}, "growth_of_its_distance_from_the_valence_band_meV_per_GPa": {"HSE06": 33, "r²SCAN": 33, "HSEsol": 33}, "growth_of_its_distance_from_the_conduction_band_meV_per_GPa": {"HSE06": 43, "r²SCAN": 34, "HSEsol": 36}}], "agreement_of_the_methods": "Each of the defect's volumes and slopes has 3 to 4 methods. Of the 16 that aren't close to zero, they agree on every sign, and their range is a median 7% of the largest size. They agree on the order of the charges' volumes.", "series_in_HSE06": {"hydrostatic_pressure": {"volume_change_%": [-1.5, 0.0, 1.5], "pressure_GPa": [1.3, 0.0, -1.21], "band_gap_eV": [9.437, 9.341, 9.246], "charge_0": {"change_in_formation_energy_meV": [123, 0, -129], "mean_distance_from_La_to_its_8_nearest_F_Å": [2.389, 2.397, 2.404], "mean_distance_from_an_empty_site_of_Ca_to_its_neighbours_Å": [2.472, 2.501, 2.53]}, "charge_-1": {"change_in_formation_energy_meV": [165, 0, -168], "mean_distance_from_La_to_its_8_nearest_F_Å": [2.386, 2.394, 2.401], "mean_distance_from_an_empty_site_of_Ca_to_its_neighbours_Å": [2.59, 2.619, 2.648]}, "(0/-1)_above_the_valence_band_eV": [1.486, 1.444, 1.405]}, "biaxial_strain_on_(0 0 1)_unless_another_is_named": {"strain_%": [-2.0, -1.0, 0.0, 1.0, 2.0], "stress_GPa": [-3.94, -1.91, 0.0, 1.8, 3.49], "volume_change_per_unit_strain": 1.48, "band_gap_eV": [9.45, 9.402, 9.341, 9.188, 9.03], "rise_of_the_valence_top_beyond_its_mean_slope_meV": [63, 29, 0, 56, 113], "charge_0": {"plane": ["(1 0 0)", "(1 0 0)", null, "(0 1 0)", "(0 1 0)"], "change_in_formation_energy_meV": [177, 98, 0, -167, -354], "mean_distance_from_La_to_its_8_nearest_F_Å": [2.38, 2.388, 2.397, 2.402, 2.408], "mean_distance_from_an_empty_site_of_Ca_to_its_neighbours_Å": [2.449, 2.475, 2.501, 2.533, 2.567]}, "charge_-1": {"plane": ["(0 1 0)", "(0 1 0)", null, "(0 0 1)", "(0 0 1)"], "change_in_formation_energy_meV": [201, 111, 0, -234, -482], "mean_distance_from_La_to_its_8_nearest_F_Å": [2.382, 2.388, 2.394, 2.402, 2.41], "mean_distance_from_an_empty_site_of_Ca_to_its_neighbours_Å": [2.564, 2.591, 2.619, 2.649, 2.68]}, "(0/-1)_above_the_valence_band_eV": [1.468, 1.457, 1.444, 1.376, 1.316]}, "uniaxial_stress_along_[1 1 0]_unless_another_is_named": {"strain_%": [-1.0, 0.0, 1.0], "stress_GPa": [-0.98, 0.0, 0.94], "volume_change_per_unit_strain": 0.38, "band_gap_eV": [9.358, 9.341, 9.302], "rise_of_the_valence_top_beyond_its_mean_slope_meV": [7, 0, 14], "charge_0": {"direction": ["[0 1 -1]", null, "[1 0 1]"], "change_in_formation_energy_meV": [24, 0, -53], "mean_distance_from_La_to_its_8_nearest_F_Å": [2.394, 2.397, 2.399], "mean_distance_from_an_empty_site_of_Ca_to_its_neighbours_Å": [2.494, 2.501, 2.506]}, "charge_-1": {"direction": ["[1 0 -1]", null, "[1 1 0]"], "change_in_formation_energy_meV": [23, 0, -60], "mean_distance_from_La_to_its_8_nearest_F_Å": [2.394, 2.394, 2.396], "mean_distance_from_an_empty_site_of_Ca_to_its_neighbours_Å": [2.611, 2.619, 2.626]}, "(0/-1)_above_the_valence_band_eV": [1.443, 1.444, 1.437]}}, "run_times": ["HSE06 relaxation and search for lower states of the perfect supercell, in the DFT code (120 atoms): 22 s on one H200.", "HSE06 relaxation and search for lower states, in the DFT code, 2 runs (119 atoms): 24 to 28 s each on one H100.", "HSE06 relaxations and searches for lower states under strain of the perfect supercell, in the DFT code, 7 runs (120 atoms): 40 to 66 s each on one H200.", "HSE06 relaxations and searches for lower states under strain of the perfect supercell, in the DFT code (120 atoms): 7,676 s on 8 vCPUs (Intel Xeon).", "HSE06 relaxations and searches for lower states under strain, in the DFT code, 2 runs (119 atoms): 156 to 157 s each on one H100.", "DD-r²SCAN relaxation and search for lower states of the perfect supercell, in the DFT code (120 atoms): 37 s on one H200.", "DD-r²SCAN relaxation and search for lower states, in the DFT code, 2 runs (119 atoms): 36 to 56 s each on one H100.", "r²SCAN relaxation and search for lower states of the perfect supercell, in the DFT code (120 atoms): 142 s on 8 vCPUs (AMD EPYC).", "r²SCAN relaxation and search for lower states, in the DFT code, 2 runs (119 atoms): 146 to 336 s each on 8 vCPUs (AMD EPYC 9755).", "HSEsol relaxation and search for lower states of the perfect supercell, in the DFT code (120 atoms): 39 s on one H200.", "HSEsol relaxation and search for lower states, in the DFT code, 2 runs (119 atoms): 32 to 39 s each on one H100."]}